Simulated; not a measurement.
{"formula": "La5PdBi2", "space_group": "Pnma", "property": "Bader charges", "method": {"name": "r²SCAN+rVV10, with Bader's analysis of the density", "program": "our DFT code", "known_error": "In our tests on over 100 crystals, our DFT code's and VASP's mean charges of an element differed by 0.01 e in the median, and by about 0.3 e at most, in perchlorates, where our DFT code's match a calculation with all the electrons."}, "notes": ["Sites are numbered by element in the order of the structure's list, and are given only where an element's atoms differ by 0.05 e or more.", "A Bader charge is not an oxidation state: in a salt it's usually smaller, and in an alloy it also counts how the atoms share the space.", "Our own script averages the atoms' charges, and gives any maximum of the density on a bond between two like atoms of a non-metal or metalloid to those atoms.", "Electrons between the atoms, as in an electride, count as an atom's unless the density has a maximum there.", "The values leave out spin–orbit coupling."], "caution": "The crystal's structure or ground state is in some doubt; see the notes after the results.", "values": {"mean_charges_e": {"La": 1.08, "Pd": -1.97, "Bi": -1.72}, "charges_of_unlike_sites_e": {"La1": 0.96, "La2": 1.2, "La3": 1.31, "La4": 0.97}, "mean_basin_volumes_Å3": {"La": 27.7, "Pd": 33.9, "Bi": 42.9}}, "structure": {"cell": {"a": 12.984, "b": 9.421, "c": 8.443}, "sites": [["La", "4c", 0.0007, 0.25, 0.0336], ["La", "4c", 0.2013, 0.25, 0.6315], ["La", "4c", 0.2926, 0.25, 0.1526], ["La", "8d", 0.0629, 0.5428, 0.3123], ["Pd", "4c", 0.0217, 0.25, 0.4064], ["Bi", "8d", 0.1749, 0.0059, 0.9248]], "relaxed_in": "r²SCAN+rVV10", "starting_structure": "a guess, made by putting other elements into another crystal's structure, and relaxing or resizing it with learned potentials"}, "ground_state": {"method": "r²SCAN+rVV10", "program": "our DFT code", "energy_above_hull_meV_per_atom": 18, "magnetic_order": "ferromagnetic", "kind_of_order_is_decided_in_this_method": false}, "notes_on_the_results": {"notes": ["The remaining notes are on the crystal's structure and ground state.", "The magnetic order is undecided, since a rougher run with opposed spins, which are slight within the atomic spheres, ended near or below parallel spins and wasn't followed up. DFT often gives a metal weak moments that the real one lacks, so this one's may not be real."]}, "run_times": {"this_property": ["Our DFT code, r²SCAN+rVV10 single point with Bader charges (32 atoms, 90 k-points, spin-polarised): 4.3 min on 16 vCPUs (Intel Xeon)."]}}